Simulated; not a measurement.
{"material": "amorphous Sb₂₁Se₇₉", "family": "chalcogenide glasses", "design": {"Ge": 0, "As": 0, "Sb": 21, "Si": 0, "Ga": 0, "chalcogens": {"Se": 100}}, "nominal_atomic_percent": {"Sb": 21, "Se": 79.0}, "method": "One small cell of this glass. Two learned potentials were used, both NEPs fitted to r²SCAN-D3. The second is the first, fitted further with 1,739 structures of Sb with S, Se or Te. The second quenched this cell from the melt, at the density of its own larger glasses. The first's quench, which is also among the runs, only gave the glass's own record its density. r²SCAN-D3 in the DFT code relaxed the atoms without spin, with the volume held, and HSE06 was run on the result. A gap lies between a cell's highest filled and lowest empty levels at Γ. The gap without tail states leaves about four orbitals per hundred atoms out of each band. The formation energy is from the elements' crystals, with no correction. The quench is many orders of magnitude faster than any real melt's, and the glass has no hydrogen or pores, so a deposited film may be denser or lighter. This composition may crystallise or unmix when it is really melted. The potentials' structures are approximate, which can leave the gaps a little too narrow, and the second's haven't been compared with measurements. No glass with Sb and without Ge was compared with measurements.", "check_against_measurements": "None of these values has been checked against measurements.", "atoms_in_the_cell": {"Sb": 16, "Se": 61}, "shows_crystalline_order": false, "formation_energy_ev_per_atom": -0.04, "r2scan_gap_ev": null, "r2scan_gap_without_tail_states_ev": 1.524, "hse06_gap_ev": null, "hse06_gap_without_tail_states_ev": 1.99, "relaxation": {"converged": true, "largest_force_left_ev_per_angstrom": 0.019}, "structure_from_the_learned_potential": {"cubic_cell_side_angstrom": 13.437, "positions_angstrom": {"Sb": [[12.489, 10.678, 3.285], [7.55, 9.74, 9.854], [3.781, 7.608, 3.832], [4.54, 1.104, 3.317], [7.452, 8.449, 2.656], [1.143, 1.12, 4.552], [8.408, 4.961, 12.666], [10.386, 2.77, 2.224], [9.908, 8.88, 12.352], [0.534, 13.332, 0.903], [9.401, 12.934, 0.008], [8.835, 3.154, 5.609], [10.55, 8.329, 7.768], [2.871, 2.591, 12.375], [5.301, 1.107, 8.932], [2.974, 11.108, 10.414]], "Se": [[13.228, 10.636, 12.413], [11.293, 2.869, 4.807], [6.282, 3.179, 10.233], [4.779, 8.552, 8.238], [3.215, 2.65, 4.912], [11.277, 2.638, 8.614], [12.583, 11.689, 7.178], [0.842, 6.278, 5.843], [11.669, 5.697, 10.672], [1.15, 9.936, 4.688], [6.227, 4.826, 8.529], [11.696, 12.376, 5.104], [3.184, 6.121, 5.914], [10.169, 0.782, 9.538], [1.761, 2.742, 8.351], [2.862, 13.419, 13.261], [8.315, 0.537, 8.058], [7.963, 2.953, 3.18], [8.953, 5.813, 5.48], [9.819, 10.488, 0.954], [13.206, 6.918, 2.416], [4.419, 10.325, 6.75], [1.316, 8.906, 12.947], [9.49, 2.672, 12.889], [6.932, 13.147, 0.928], [0.185, 9.584, 6.789], [2.344, 9.883, 1.392], [12.79, 0.902, 12.215], [7.296, 8.665, 12.233], [9.836, 6.154, 1.164], [5.692, 10.43, 2.68], [10.069, 4.519, 9.383], [5.069, 6.339, 0.485], [6.057, 0.626, 5.449], [3.175, 5.06, 11.011], [11.025, 8.634, 3.952], [1.664, 4.896, 9.299], [3.296, 5.837, 1.933], [6.208, 6.871, 4.29], [9.902, 10.725, 10.481], [8.422, 7.442, 8.954], [12.145, 5.86, 0.625], [7.22, 12.012, 5.145], [0.386, 5.139, 3.816], [6.18, 1.102, 12.625], [3.005, 8.558, 9.763], [10.48, 0.15, 2.276], [5.866, 3.628, 6.596], [0.597, 2.166, 2.218], [2.73, 12.682, 3.64], [11.081, 6.137, 6.398], [2.681, 1.295, 9.999], [12.374, 7.631, 9.541], [8.938, 9.558, 4.554], [5.977, 12.933, 10.906], [6.312, 4.342, 0.713], [4.591, 9.985, 0.617], [3.256, 11.981, 7.933], [0.365, 11.285, 10.221], [8.565, 11.81, 7.086], [0.279, 3.03, 12.318]]}}, "structure_relaxed_by_dft": {"cubic_cell_side_angstrom": 13.437, "positions_angstrom": {"Sb": [[10.658, 11.255, 4.41], [7.506, 9.941, 10.269], [2.915, 7.319, 3.37], [4.672, 0.536, 2.703], [6.86, 8.094, 2.785], [1.812, 2.307, 4.177], [8.377, 4.986, 12.72], [10.548, 2.783, 2.343], [10.146, 8.747, 12.533], [1.0, 0.117, 1.154], [10.06, 12.7, 13.381], [9.093, 2.726, 5.775], [10.604, 8.39, 8.171], [3.23, 2.998, 11.578], [5.893, 1.4, 8.813], [2.594, 11.326, 10.379]], "Se": [[13.072, 10.55, 12.069], [11.536, 2.479, 5.01], [6.37, 3.539, 10.274], [4.778, 8.372, 8.92], [4.218, 3.004, 3.458], [11.775, 2.168, 8.681], [0.358, 11.954, 6.695], [0.15, 5.95, 5.768], [11.269, 5.234, 10.947], [13.034, 10.652, 3.545], [7.059, 4.741, 8.236], [11.434, 11.927, 6.853], [2.349, 5.397, 5.065], [11.043, 0.341, 9.901], [3.006, 3.773, 7.649], [3.43, 0.423, 0.349], [8.747, 0.245, 9.117], [8.129, 2.673, 3.382], [8.837, 5.466, 5.917], [10.319, 10.376, 1.136], [12.98, 6.986, 2.481], [3.765, 9.486, 7.154], [0.919, 8.835, 13.133], [9.508, 2.729, 13.187], [7.49, 12.673, 0.399], [0.616, 9.939, 5.542], [2.263, 10.088, 1.122], [0.261, 0.543, 12.016], [7.52, 8.604, 12.514], [9.815, 6.437, 1.086], [5.441, 10.287, 2.438], [10.22, 3.763, 9.454], [5.089, 6.605, 0.33], [5.665, 0.429, 5.685], [2.842, 5.434, 10.709], [9.997, 8.771, 4.918], [1.442, 5.011, 8.854], [2.939, 6.047, 1.054], [5.252, 6.722, 4.251], [9.981, 10.635, 10.615], [8.158, 7.887, 8.767], [12.126, 5.902, 0.615], [7.861, 13.177, 5.477], [12.38, 5.098, 3.965], [6.885, 1.0, 12.406], [3.174, 8.741, 10.61], [11.059, 0.221, 2.155], [6.106, 3.24, 6.66], [0.611, 2.587, 1.891], [2.524, 13.174, 3.942], [10.786, 5.989, 7.079], [3.181, 1.82, 9.09], [12.29, 7.069, 9.86], [7.672, 9.041, 5.105], [5.413, 13.262, 10.967], [6.4, 4.661, 0.947], [4.522, 10.005, 0.3], [3.731, 11.67, 8.069], [0.147, 10.708, 9.752], [8.244, 12.011, 7.51], [0.653, 2.821, 11.701]]}}, "notes_on_the_results": {"why_null": "Values of r2scan_gap_ev and hse06_gap_ev that aren't known to be sound are left out."}, "run_times": ["the first learned potential's quench at 0.5 K/ps in LAMMPS, 4 melts to a run, 4 runs (400 atoms): 5,734 to 6,697 s each on 4 vCPUs (AMD EPYC).", "the second learned potential's quench at 0.5 K/ps in LAMMPS, 16 melts to a run: 6,001 s on 16 vCPUs (AMD EPYC).", "the second learned potential's quench of small cells in LAMMPS, 6 cells to a run: 129 s on 8 vCPUs (AMD EPYC).", "r²SCAN-D3 relaxation of the atoms in the DFT code, 6 cells to a run: 391 s on 16 vCPUs (AMD EPYC).", "HSE06 single point, 6 cells to a run: 389 s on 16 vCPUs (Intel Xeon).", "r²SCAN-D3 single point, 6 cells to a run: 84 s on 16 vCPUs (Intel Xeon)."]}